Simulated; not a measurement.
{"property": "local vibrational modes of a defect", "host": "polar orthorhombic HfO₂", "formula": "HfO2", "defect": "Ti on a site of Hf paired with an interstitial H", "symbol": "Ti_Hf–H_i", "charge": "-3", "space_group_of_the_host": "Pca2_1", "series": ["Local modes of an interstitial H paired with another defect, in polar orthorhombic HfO₂", "Local modes of Ti_Hf–H_i in polar orthorhombic HfO₂, by charge", "Local modes of Ti_Hf–H_i(-3) across hosts"], "method": "Every value is calculated by DFT, and not measured, in the plane-wave PAW program VASP 6.6.1, and is in the meta-GGA r²SCAN unless it's under another method's name. The cell has 96 sites, on the lattice of r²SCAN in our DFT code, with one mean-value k-point, a cutoff of 500 eV and the PAW files H_GW, Hf_sv_GW, O_GW_new and Ti_sv_GW. Its charge has a uniform background, and its forces no correction for that. Each run began with a rough one in PBEsol, from neutral atoms, whose mismatch in charge can set off a BRMIX warning there. The form and spin that it starts from were the lowest at this charge in HSE06, in a search of many sites, shapes and spins in our DFT code, on an earlier build, in which this charge is stable for some Fermi levels. That leaves out states whose carrier spreads into the host's bands. Such a search misses a lower form in about 4% of cases. r²SCAN relaxed that start, and moved the light atom (H#1) by ±0.02 Å along three axes. The other force constants began as the perfect supercell's in r²SCAN, with guessed springs for new bonds. Those that a local mode needs were then calculated, by further moves along it, until at least 95% of it lay along calculated moves. That analysis is by our own code. To compare methods, the screened hybrid HSE06 and the GGAs PBEsol and RPBE were each set to relax the defect in that cell, and to move it there along the highest of those modes, up to three (only the highest of a degenerate set), allowing for a small change in their shape. All keep that one lattice. Each method's own would change its values. There is no dispersion term, spin–orbit coupling, temperature or zero-point expansion of the lattice.", "lab_check": "For modes of H, r²SCAN passed a check against 43 measured lines, mostly stretches, in Si, Ge, III–V and II–VI compounds and oxides. Taking the anharmonic fundamental where one is given, it was 3.3% off on average and 12% at worst, and its changes between defects in one host were 15% off, with the right sign in all 61 that were over 3%. Ten of those stretches have only a harmonic value, which was 5% too high on average. With the same anharmonic shifts, HSE06 was about 4% off (mostly too high), PBEsol 6% (mostly too low) and RPBE 3%. Over both H and heavier atoms, 45 isotope shifts were 4.6% off. Most of the measured lines were read in abstracts, reviews and tables, and no mode in a gap of the host's bands was among them.", "known_error": "In 95 defects in oxides, nitrides and other crystals with wide gaps, a cell of about twice this size changed local modes by 0.5% on average and 2.6% at most, but for one that relaxed otherwise. A 2×2×2 k-mesh changed those of about 120 defects by 0.2% on average and 3% at most. Harder PAW files at 950 eV changed 115 defects' modes by 0.5% on average and 7% at most. Moving every atom changed three defects' by at most 0.2%. A mode near a band's edge can count as local in one cell and not in another, and one can be missed if it's weakly localised, above all in a gap, or if it lies mostly on a displaced neighbour. Under 1,000 cm⁻¹ HSE06's values, which come from its forces, are now and then rough. ", "definitions": "A local mode here lies outside the perfect crystal's phonon bands (over 1% above their top, or in a gap and 2.5% clear of them), and has at least 30% of its kinetic energy on the light atoms and their neighbours. The defect's other atoms may have modes of their own, which are given apart, and only where they were calculated and lie over 2% above the bands. The point group is that of the atoms within about 3 Å of the defect, to 0.05 Å. Modes that it makes degenerate are given as one, at their mean, since the cell's shape and its k-points can split them, and can lower the point group too. Wavenumbers are harmonic unless they're called anharmonic, and are for each element's commonest isotope. Whether a mode shows in infrared absorption or Raman scattering isn't calculated. A light atom's force constants and own wavenumbers are with every other atom held, along its three principal axes, and aren't lines of a spectrum. Its quartiles are those of the wavenumbers among which its kinetic energy along that axis is shared once all atoms move. Inside the host's bands these are rough, since they rest mostly on the perfect crystal's force constants, and are no sharp lines. A small v is a vacancy.", "notes": ["In the run with a net spin of 0 μB the energy stopped changing before the density was self-consistent, so that energy is rough."], "structure_in_r²SCAN": {"shape": "One H lies between the sites, with 2 Hf at 1.95 to 1.96 Å and 4 O at 2.14 to 2.30 Å. One Ti lies on a 7-fold site of Hf, with 7 O at 2.16 to 2.38 Å and 1 H at 2.63 Å. Those two atoms are 2.63 Å apart. Of the host's other atoms, these have drawn together: Hf–O from 3.25 to 2.35 Å.", "point_group": "C1", "atoms_Å": {"H#1": "0.000 0.000 0.000", "Hf#2": "-1.893 0.137 -0.430", "Hf#3": "0.177 0.209 1.940", "O#4": "-0.656 -1.113 -1.709", "O#5": "-0.962 1.776 0.815", "O#6": "-1.629 -0.756 1.435", "O#7": "1.800 1.226 0.750", "O#8": "1.083 -1.520 1.452", "Ti#9": "0.538 -2.526 -0.471"}, "largest_force_left_eV/Å": 0.008}, "electrons_in_r²SCAN": {"net_spin_μB": 2, "moments_in_the_atoms'_spheres_μB": {"Ti#9": 1.41}, "least_gap_within_one_spin_at_the_k_point_eV": 0.78, "energies_of_other_net_spins_above_it_unrelaxed_eV": {"0 μB, with every electron paired (opposed spins weren't tried, and may lie lower)": 1.24, "4 μB": 4.44}}, "top_of_the_host's_phonon_bands_in_r²SCAN": "786 cm⁻¹, from the force constants of a perfect cell of 144 sites. Those lack the long-range field of the longest longitudinal optical waves, which may lie higher, or in a gap. Without that field a gap among the optical bands can also close, and a mode in it then isn't listed.", "local_modes": [{"r²SCAN_wavenumber_cm⁻¹": 1561, "degeneracy": 1, "lies": "98% above the host's phonon bands", "shares_of_its_kinetic_energy": {"H#1": 0.98}, "moves_for_a_longest_of_1": {"H#1": "0.46 0.26 0.85"}, "changes_of_bonds_with_those_moves": {"H#1–Hf#2": 0.62, "H#1–Hf#3": -0.91, "H#1–O#4": 0.97, "H#1–O#5": -0.33, "H#1–O#6": -0.11, "H#1–O#7": -0.79, "H#1–O#8": -0.57}, "isotopes_in_r²SCAN": [{"change": "D in place of H at H#1", "wavenumber_cm⁻¹": 1115, "shift_cm⁻¹": -446.3, "ratio_of_H's_to_D's": 1.4}], "by_method_cm⁻¹": {"r²SCAN": 1561, "HSE06": 1552, "PBEsol": 1511, "RPBE": 1554}, "methods'_range_as_%_of_their_mean": 3.3}, {"r²SCAN_wavenumber_cm⁻¹": 1408, "degeneracy": 1, "lies": "79% above the host's phonon bands", "shares_of_its_kinetic_energy": {"H#1": 0.98}, "moves_for_a_longest_of_1": {"H#1": "0.87 -0.32 -0.38"}, "changes_of_bonds_with_those_moves": {"H#1–Hf#2": 0.79, "H#1–Hf#3": 0.33, "H#1–O#4": -0.21, "H#1–O#5": 0.8, "H#1–O#6": 0.76, "H#1–O#7": -0.4, "H#1–O#8": -0.38}, "isotopes_in_r²SCAN": [{"change": "D in place of H at H#1", "wavenumber_cm⁻¹": 1008, "shift_cm⁻¹": -399.5, "ratio_of_H's_to_D's": 1.396}], "by_method_cm⁻¹": {"r²SCAN": 1408, "HSE06": 1407, "PBEsol": 1357, "RPBE": 1378}, "methods'_range_as_%_of_their_mean": 3.7}, {"r²SCAN_wavenumber_cm⁻¹": 1086, "degeneracy": 1, "lies": "38% above the host's phonon bands", "shares_of_its_kinetic_energy": {"H#1": 0.9, "O#5": 0.04, "O#6": 0.03}, "moves_for_a_longest_of_1": {"H#1": "0.17 0.91 -0.38", "O#5": "0.03 -0.03 -0.04"}, "changes_of_bonds_with_those_moves": {"H#1–Hf#3": 0.26, "H#1–O#4": 0.23, "H#1–O#5": -0.57, "H#1–O#6": 0.7, "H#1–O#7": -0.51, "H#1–O#8": 0.77}, "isotopes_in_r²SCAN": [{"change": "D in place of H at H#1", "no_value": "It then mixes with other modes, or no longer counts as local."}], "by_method_cm⁻¹": {"r²SCAN": 1086, "HSE06": 1091, "PBEsol": 1016, "RPBE": 1032}, "methods'_range_as_%_of_their_mean": 7.1}], "light_atoms_in_r²SCAN": [{"atom": "H#1", "neighbours_Å": {"Hf#2": 1.946, "Hf#3": 1.959, "O#4": 2.143, "O#5": 2.178, "O#6": 2.299, "O#7": 2.303, "O#8": 2.364}, "principal_axes": [{"axis": "-0.46 -0.26 -0.85", "force_constant_eV/Å²": 8.9, "own_wavenumber_cm⁻¹": 1549, "quartiles_cm⁻¹": [1560, 1560, 1560]}, {"axis": "0.87 -0.31 -0.38", "force_constant_eV/Å²": 7.21, "own_wavenumber_cm⁻¹": 1395, "quartiles_cm⁻¹": [1410, 1410, 1410]}, {"axis": "0.16 0.91 -0.37", "force_constant_eV/Å²": 4.03, "own_wavenumber_cm⁻¹": 1042, "quartiles_cm⁻¹": [1090, 1090, 1090]}], "harmonic_zero_point_energy_saved_by_D_meV": 72}], "bonds_by_method_Å": {"mean from H#1 to Hf#2 and Hf#3": {"r²SCAN": 1.953, "HSE06": 1.957, "PBEsol": 1.965, "RPBE": 1.957}}, "host_crystal": {"primitive_cell_Å": ["0.0000 5.0301 0.0000", "0.0000 0.0000 5.0588", "5.2461 0.0000 0.0000"], "supercell_matrices": {"96 sites": [[0, 0, 2], [1, 2, 0], [-2, 0, 1]]}}, "run_times": ["r²SCAN relaxation, force constants and local modes, in VASP, in the small cell (97 atoms): 4,228 s on 32 vCPUs (AMD EPYC).", "HSE06 relaxation and displacements, in VASP, in the small cell (97 atoms): 37,672 s on 32 vCPUs (AMD EPYC).", "PBEsol relaxation and displacements, in VASP, in the small cell (97 atoms): 3,615 s on 32 vCPUs (AMD EPYC).", "RPBE relaxation and displacements, in VASP, in the small cell (97 atoms): 3,764 s on 32 vCPUs (AMD EPYC).", "r²SCAN single point at another spin, in VASP, in the small cell (97 atoms): 668 s on 16 vCPUs (AMD EPYC).", "r²SCAN single point at another spin, in VASP, in the small cell (97 atoms): 242 s on 32 vCPUs (Intel Xeon)."]}